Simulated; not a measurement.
{"material": "P4/nmm ThOS(001) on Fd-3m Co₃O₄(100)", "family": "junctions of semiconductors and insulators", "design": {"substrate": "Co3O4", "film": "ThOS", "fit": 1}, "method": "One abrupt interface between two stoichiometric slabs in vacuum, at 0 K, with the film strained to the substrate. Indices are on the axes of each space group's standard setting. Each crystal was relaxed beforehand in r²SCAN+rVV10 in VASP. The learned potential PET-MAD ranked its faces and endings, and with D3 chose the arrangement, and but for magnetic metals and some other magnets set the film's thinning and inner displacements and each slab's far face, which DFT holds as they are. r²SCAN+rVV10 in our DFT code (PAW, 480 eV, dipole correction) relaxed up to 6 Å on each side of the interface, and the same atoms of each slab alone, for up to three pairs of endings. The values are those of the pair with the highest work of separation less the cost of its two cuts, which is the potential's less what the bare slabs gain in DFT. Band edges are those of the unstrained bulk crystals in HSE06, plus any spin–orbit shift from r²SCAN in VASP, lined up by the atoms' potentials in each slab's middle, and followed to the interface along any field there.", "check_against_measurements": {"summary": "The valence offsets were compared with published measurements on 103 pairs, whatever face was measured, and the conduction offsets on 40, many of them derived from measured gaps. They were 0.91 and 0.93 eV off (root mean square). Half of the valence offsets were within 0.38 eV, but 19 missed by over 1 eV, and the worst by 3.9 eV. Sorted afterwards, those with a face that is said to be made neutral by a partly filled plane, or with a warning of a field, did no better than predicting no change, and those with a gap of over 6 eV were about 1.2 eV off. The work and the dipole are unchecked. About a fifth of the library was added after this comparison: most of its magnets, ordered alloys and semimetals, every crystal of over 24 atoms, and those with Pr, Nd or a noble gas.", "properties": {"valence offset": {"bar": "missed, with a mean error in a change of 0.92 eV, against a bar of 0.35 and 1.76 for predicting no change", "least_change_taken_as_resolved": "0.95 eV"}, "conduction offset": {"bar": "missed, with a mean error in a change of 0.70 eV, against a bar of 0.35 and 1.42 for predicting no change", "least_change_taken_as_resolved": "0.95 eV"}}}, "known_limit": "Our DFT code often warns that a k-mesh, which is shifted off Γ, lacks the crystal's symmetry. For 107 bulk crystals with that warning, the HSE06 gaps were within 0.1 eV of VASP's. Its effect on the slabs is untested.", "warnings": ["HSE06 can miss a magnet's gap by over 1 eV. It makes those of iron(III)'s and chromium(III)'s oxides too wide, and those of manganese(II)'s compounds too narrow.", "Nothing tests how far the two crystals would react in time, or whether this interface could be grown. Other faces, endings or oxygen contents can give very different values."], "caution": "Some of these results are doubtful; see the notes after them.", "substrate": {"formula": "Co3O4", "space_group": "Fd-3m", "lattice_lengths_A": [8.024, 8.024, 8.024], "face": "(100)", "cells_in_the_ending": 1, "outer_planes_before_relaxing": "CoO₂, Co at 1.1 Å, Co₂O₄ at 2.1 Å (the cut goes through a plane of Co₂O₄, and leaves it partly filled, with CoO₂)", "on_the_relaxed_bare_face": "each element's outermost atom lies at a depth of 0.0 Å for O and 0.3 Å for Co", "space_group_note": "The group is that without the spins. The cell was relaxed in a magnetic order of lower symmetry.", "hse06_gap_eV": 3.2, "r2scan_rvv10_gap_without_spin_orbit_coupling_eV": 1.04, "spin_orbit_coupling_included": false, "bare_ionisation_energy_eV": 7.34, "bare_electron_affinity_eV": 4.14}, "film": {"formula": "ThOS", "space_group": "P4/nmm", "lattice_lengths_A": [3.967, 3.967, 6.753], "face": "(001)", "cells_in_the_ending": 1, "outer_planes_before_relaxing": "S, Th at 1.1 Å, O₂ at 2.4 Å", "on_the_relaxed_bare_face": "each element's outermost atom lies at a depth of 0.0 Å for S, 1.1 Å for Th and 2.5 Å for O", "note": "The lattice lengths are the unstrained crystal's, and the bare levels the strained film's.", "hse06_gap_eV": 1.85, "r2scan_rvv10_gap_without_spin_orbit_coupling_eV": 1.46, "spin_orbit_coupling_included": true, "bare_ionisation_energy_eV": 6.81, "bare_electron_affinity_eV": 4.97}, "fit": "2 cells of ThOS(001) on 1 of Co₃O₄(100), with [1-10] along [011], in 32.2 Å² and 125 atoms; the film is strained by +1.1% and +1.1% in the plane and −1.0% along its normal", "values": {"valence_offset_eV": 0.41, "conduction_offset_eV": -0.95, "work_of_separation_J_per_m2": 2.49, "shortest_distance_across_A": 2.21, "interface_dipole_eV": -0.12, "alignment": "straddling (type I), with the lower conduction edge in ThOS and the higher valence edge in ThOS"}, "standard_errors": {}, "definitions": {"valence_offset_eV": "The film's valence edge less the substrate's.", "conduction_offset_eV": "The film's conduction edge less the substrate's.", "work_of_separation_J_per_m2": "The energy to part the interface into two relaxed slabs, with the film still strained.", "shortest_distance_across_A": "The shortest distance between an atom of the substrate and one of the film.", "interface_dipole_eV": "How far joining raises the film's levels against the substrate's, from where a common vacuum level puts them."}, "search": ["the learned potential PET-MAD, with D3's dispersion, relaxed 32 placings, and has a work of separation of 2.81 J/m² for this one", "Co₃O₄ ends, before relaxing and in one cell of its face, in CoO₂, Co at 1.1 Å, Co₂O₄ at 2.1 Å (the cut goes through a plane of Co₂O₄, and leaves it partly filled, with CoO₂)", "ThOS ends, before relaxing and in one cell of its face, in S, Th at 1.1 Å, O₂ at 2.4 Å", "the potential has no spin, and was given Ni in place of Co", "in the search, magnetic Co₃O₄ kept its bulk's structure throughout"], "other_endings": [], "bonding": "shortest distance across 2.21 Å (Th–O, the film's atom first); contacts within 1.17 times their covalent radii and 0.7 Å of both atoms' shortest: Th–O 6.2 per nm² at 2.21–2.23 Å, S–Co 9.3 per nm² at 2.24–2.32 Å", "magnetism": ["bulk Co₃O₄ is antiferromagnetic, with 2.5 µB on Co, which came lowest from 2 collinear starts in VASP's r²SCAN before it was relaxed, by 16 meV for each magnetic atom; longer and non-collinear orders weren't tried, and the real crystal's may differ", "in our DFT code's spheres, which differ from VASP's, its magnetic atoms nearest the interface have 2.3 µB on Co, against 2.3 µB on Co at the bare face; inside the slab they have 2.3 µB on Co", "Co₃O₄'s cells are counted as magnetic ones, and its slab's moments needn't cancel", "with spins started as in the bulk, the joined cell has −3.0 µB, and its parts −3.0"], "moments_of_the_structures_atoms_bohr_magnetons": [-0.51, 0.7, 0.01, -2.51, 0.11, -0.02, -0.04, -0.02, -0.09, -0.07, 2.3, -0.06, -0.06, -0.0, -0.0, 0.04, 0.04, -2.34, 0.05, 0.05, -0.0, -0.0, -0.05, -0.05, 2.32, -0.05, -0.05, -0.0, -0.0, 0.05, 0.05, -2.33, 0.05, 0.05, -0.0, -0.0, -0.05, -0.05, 2.33, -0.05, -0.05, -0.0, -0.0, 0.05, 0.05, -2.33, 0.05, 0.05, -0.0, -0.0, -0.05, -0.05, 2.33, -0.05, -0.05, -0.0, -0.0, 0.05, 0.05, -2.34, 0.05, 0.05, -0.01, -0.01, -0.05, -0.05, 2.24, -0.05, -0.05, -0.02, 0.08, 0.06, 0.04, -2.32, -0.01, 0.05, -0.11, 0.0, 0.0, -0.0, 0.0, -0.0, 0.0, 0.0, -0.0, -0.0, 0.0, -0.0, 0.0, 0.0, -0.0, 0.0, 0.0, -0.0, 0.0, -0.0, 0.0, -0.0, 0.0, -0.0, -0.04, 0.0, -0.0, -0.0, 0.0, 0.0, -0.0, 0.0, -0.0, 0.0, -0.0, -0.0, 0.0, 0.0, 0.0, 0.0, 0.0, -0.0, 0.0, 0.0, -0.0, -0.0, 0.0, -0.01, 0.02], "structure": {"cell_A": [[5.674, 0.0, 0.0], [0.0, 5.674, 0.0], [0.0, 0.0, 61.44]], "symbols": "O Co O Co O O Co Co O O Co O O Co Co O O Co O O Co Co O O Co O O Co Co O O Co O O Co Co O O Co O O Co Co O O Co O O Co Co O O Co O O Co Co O O Co O O Co Co O O Co O O Co Co O O Co O Co O S Th O O Th S S Th O O Th S S Th O O Th S S Th O O Th S S Th O O Th S S Th O O Th S S Th O O Th S S Th O O Th S", "substrate_atoms": 77, "positions_from_the_learned_potential_A": [[4.11, 5.67, 6.63], [2.84, 1.42, 6.73], [1.56, 2.84, 6.84], [-0.0, 5.67, 7.74], [2.84, 4.11, 8.64], [2.84, 1.56, 8.64], [1.42, 2.84, 8.74], [4.26, 2.84, 8.74], [-0.0, 1.56, 8.84], [-0.0, 4.11, 8.84], [2.84, 5.67, 9.74], [4.4, 2.84, 10.64], [1.27, 2.84, 10.64], [0.0, 4.26, 10.74], [5.67, 1.42, 10.74], [1.27, 5.67, 10.85], [4.4, 5.67, 10.85], [2.84, 2.84, 11.75], [0.0, 1.27, 12.65], [0.0, 4.4, 12.65], [4.26, 5.67, 12.75], [1.42, -0.0, 12.75], [2.84, 4.4, 12.85], [2.84, 1.27, 12.85], [0.0, 2.84, 13.75], [1.56, -0.0, 14.65], [4.11, -0.0, 14.65], [2.84, 1.42, 14.76], [2.84, 4.26, 14.76], [4.11, 2.84, 14.86], [1.56, 2.84, 14.86], [5.67, -0.0, 15.76], [2.84, 4.11, 16.66], [2.84, 1.56, 16.66], [1.42, 2.84, 16.76], [4.26, 2.84, 16.76], [0.0, 1.56, 16.87], [0.0, 4.11, 16.87], [2.84, -0.0, 17.77], [4.4, 2.84, 18.66], [1.27, 2.84, 18.66], [-0.0, 4.26, 18.77], [-0.0, 1.42, 18.77], [1.27, -0.0, 18.87], [4.4, -0.0, 18.87], [2.84, 2.84, 19.77], [0.0, 1.27, 20.67], [0.0, 4.4, 20.67], [4.26, 5.67, 20.77], [1.42, -0.0, 20.77], [2.84, 4.4, 20.88], [2.84, 1.27, 20.88], [0.0, 2.84, 21.78], [1.56, -0.0, 22.68], [4.11, 5.67, 22.68], [2.84, 1.42, 22.78], [2.84, 4.26, 22.78], [4.11, 2.84, 22.88], [1.56, 2.84, 22.88], [0.0, 0.0, 23.78], [2.84, 4.11, 24.68], [2.84, 1.56, 24.68], [1.42, 2.84, 24.79], [4.26, 2.84, 24.79], [0.0, 1.56, 24.89], [0.0, 4.11, 24.89], [2.84, 5.67, 25.79], [4.4, 2.84, 26.69], [1.27, 2.84, 26.69], [0.0, 4.26, 26.79], [-0.0, 1.42, 26.79], [1.27, 5.67, 26.9], [4.4, 5.67, 26.9], [2.84, 2.84, 27.8], [0.0, 4.4, 28.69], [1.42, 5.67, 28.8], [2.84, 1.27, 28.9], [5.63, 4.21, 54.81], [2.8, 4.2, 53.7], [1.38, 5.62, 52.39], [1.38, 2.79, 52.39], [5.64, 4.2, 51.07], [2.8, 4.2, 49.99], [5.64, 4.2, 48.13], [2.8, 4.2, 47.05], [1.38, 5.62, 45.72], [1.38, 2.79, 45.72], [5.64, 4.2, 44.39], [2.8, 4.2, 43.31], [5.64, 4.2, 41.44], [2.8, 4.2, 40.36], [1.38, 5.62, 39.03], [1.38, 2.79, 39.03], [5.64, 4.2, 37.7], [2.8, 4.2, 36.62], [5.64, 4.2, 34.76], [2.8, 4.2, 33.66], [1.39, 5.59, 32.35], [1.38, 2.81, 32.38], [5.63, 4.21, 30.9], [2.77, 4.11, 29.74], [2.8, 1.37, 54.81], [5.64, 1.37, 53.7], [4.22, 2.79, 52.39], [4.22, 5.62, 52.39], [2.8, 1.37, 51.07], [5.64, 1.37, 49.99], [2.8, 1.37, 48.13], [5.64, 1.37, 47.05], [4.22, 2.79, 45.72], [4.22, 5.62, 45.72], [2.8, 1.37, 44.39], [5.64, 1.37, 43.31], [2.8, 1.37, 41.44], [5.64, 1.37, 40.36], [4.22, 2.79, 39.03], [4.22, 5.62, 39.03], [2.8, 1.37, 37.7], [5.64, 1.37, 36.62], [2.8, 1.37, 34.76], [5.64, 1.36, 33.63], [4.23, 2.81, 32.33], [4.21, 5.6, 32.34], [2.79, 1.39, 31.07], [0.02, 1.4, 29.92]], "relaxed_positions_A": [[4.11, 5.67, 6.63], [2.84, 1.42, 6.73], [1.56, 2.84, 6.84], [0.0, 5.67, 7.74], [2.84, 4.11, 8.64], [2.84, 1.56, 8.64], [1.42, 2.84, 8.74], [4.26, 2.84, 8.74], [0.0, 1.56, 8.84], [0.0, 4.11, 8.84], [2.84, 5.67, 9.74], [4.4, 2.84, 10.64], [1.27, 2.84, 10.64], [0.0, 4.26, 10.74], [5.67, 1.42, 10.74], [1.27, 5.67, 10.85], [4.4, 5.67, 10.85], [2.84, 2.84, 11.75], [0.0, 1.27, 12.65], [0.0, 4.4, 12.65], [4.26, 5.67, 12.75], [1.42, 0.0, 12.75], [2.84, 4.4, 12.85], [2.84, 1.27, 12.85], [0.0, 2.84, 13.75], [1.56, 0.0, 14.65], [4.11, 0.0, 14.65], [2.84, 1.42, 14.76], [2.84, 4.26, 14.76], [4.11, 2.84, 14.86], [1.56, 2.84, 14.86], [5.67, 0.0, 15.76], [2.84, 4.11, 16.66], [2.84, 1.56, 16.66], [1.42, 2.84, 16.76], [4.26, 2.84, 16.76], [0.0, 1.56, 16.87], [0.0, 4.11, 16.87], [2.84, 0.0, 17.77], [4.4, 2.84, 18.66], [1.27, 2.84, 18.66], [0.0, 4.26, 18.77], [0.0, 1.42, 18.77], [1.27, 0.0, 18.87], [4.4, 0.0, 18.87], [2.84, 2.84, 19.77], [0.0, 1.27, 20.67], [0.0, 4.4, 20.67], [4.26, 5.67, 20.77], [1.42, 0.0, 20.77], [2.84, 4.4, 20.88], [2.84, 1.27, 20.88], [0.0, 2.84, 21.78], [1.56, 0.0, 22.68], [4.11, 5.67, 22.68], [2.84, 1.42, 22.78], [2.84, 4.26, 22.78], [4.11, 2.84, 22.88], [1.56, 2.84, 22.88], [-0.0, 0.0, 23.79], [2.84, 4.1, 24.67], [2.83, 1.57, 24.68], [1.42, 2.84, 24.79], [4.25, 2.83, 24.78], [0.0, 1.58, 24.89], [-0.0, 4.09, 24.87], [2.89, 5.67, 25.81], [4.4, 2.84, 26.69], [1.28, 2.84, 26.68], [-0.01, 4.26, 26.76], [-0.01, 1.4, 26.78], [1.25, 5.68, 26.77], [4.47, 5.68, 26.75], [2.85, 2.86, 27.8], [0.15, 4.3, 28.63], [1.49, 5.63, 28.61], [2.81, 1.25, 28.72], [5.71, 4.18, 54.67], [2.88, 4.18, 53.56], [1.46, 5.6, 52.25], [1.46, 2.76, 52.25], [5.72, 4.18, 50.93], [2.88, 4.18, 49.86], [5.72, 4.18, 47.99], [2.88, 4.18, 46.91], [1.46, 5.6, 45.58], [1.46, 2.76, 45.58], [5.72, 4.18, 44.25], [2.88, 4.18, 43.17], [5.72, 4.18, 41.31], [2.88, 4.18, 40.23], [1.46, 5.6, 38.89], [1.46, 2.76, 38.9], [5.72, 4.18, 37.56], [2.88, 4.18, 36.48], [5.72, 4.18, 34.62], [2.87, 4.19, 33.55], [1.46, 5.59, 32.21], [1.46, 2.76, 32.23], [5.71, 4.17, 30.83], [2.87, 4.19, 29.7], [2.88, 1.35, 54.67], [5.72, 1.34, 53.56], [4.3, 2.76, 52.25], [4.3, 5.6, 52.25], [2.88, 1.34, 50.93], [5.72, 1.34, 49.86], [2.88, 1.34, 47.99], [5.72, 1.34, 46.91], [4.3, 2.76, 45.58], [4.3, 5.6, 45.58], [2.88, 1.34, 44.25], [5.72, 1.34, 43.17], [2.88, 1.34, 41.31], [5.72, 1.34, 40.23], [4.3, 2.76, 38.89], [4.3, 5.6, 38.9], [2.88, 1.34, 37.56], [5.72, 1.34, 36.48], [2.88, 1.34, 34.62], [5.73, 1.34, 33.55], [4.31, 2.77, 32.19], [4.3, 5.59, 32.22], [2.89, 1.36, 30.94], [0.07, 1.34, 29.65]], "largest_force_eV_per_A": 0.061}, "notes_on_the_results": {"warnings": ["Alone, the slab of Co₃O₄ has states deep in its gap, as a face that isn't fully reconstructed does. Its bare levels, the dipole and the work may therefore be far from a real surface's, and so may the line-up where the crystals hardly bond."]}, "run_times": ["structure search with the learned potential PET-MAD and D3 (125 atoms): 168 s on 16 vCPUs (AMD EPYC).", "r²SCAN+rVV10 potentials and edges of a bulk crystal in our DFT code, 2 runs (6 to 14 atoms): 9 to 15 s each on 16 vCPUs (AMD EPYC, Intel Xeon).", "HSE06 band edges of a bulk crystal in our DFT code, 2 runs (6 to 14 atoms): 6 to 31 s each on 16 vCPUs (AMD EPYC).", "r²SCAN+rVV10 relaxation of a slab in our DFT code, 5 runs (48 to 125 atoms): 76 to 4,300 s each on 16 vCPUs (AMD EPYC, Intel Xeon).", "r²SCAN+rVV10 single point of a slab in our DFT code, 3 runs (48 to 125 atoms): 92 to 867 s each on 16 vCPUs (Intel Xeon)."]}